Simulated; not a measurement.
{"formula": "Sc6Cu16Al7", "space_group": "Fm-3m", "property": "orbital make-up of the electronic states", "method": {"name": "r²SCAN, with Löwdin's projections of the states", "program": "our DFT code", "known_error": "In our tests on 61 crystals, our DFT code and VASP agreed within 0.05 eV on a centre and 1 point on a share nine times in ten, but another choice of orbitals often changes a share by 10 to 60% of itself, and typically moves a centre by 0.1 eV, or by 0.3 for an early metal's d and 0.7 for a metal's p."}, "notes": ["Our DFT code projects the states on free atoms' orbitals, made orthogonal by Löwdin's method, and our own script averages over energy, so counts and shares are approximate.", "A shell's centre is the mean energy of the middle 80% of its filled states, over all its element's atoms, and its marks are the means around their 10% and 90% points. Its count includes its share of the bonds, so a formally empty shell has one too.", "Energies are from the Fermi level, and states are counted down to −12 eV, or −17 for Sc 3d and Al 3p. A shell may have gaps between its marks, so its centre is a mean and needn't be a level. Weight in a distant band can pull a mark far out, and the centre too.", "Densities of states are of both spins, and are converged to about 5%, except beside narrow peaks and in dips. Those at the Fermi level are averaged over about 0.1 eV, so beside a steep edge they take in its tail.", "The rest of the states lies in shells that aren't named, such as most elements' outer s, or in no orbital, as between the atoms. Most metals' empty p shells aren't projected on, so their neighbours' counts and shares take in part of that weight.", "The d shell of Sc is wide enough to take in part of the neighbours' states, so its weight in the filled states and at the Fermi level can be too high."], "caution": "The crystal's structure or ground state is in some doubt; see the notes after the results.", "structure": {"cell": {"a": 11.899}, "sites": [["Sc", "24e", 0.288, 0, 0], ["Cu", "32f", 0.1205, 0.1205, 0.1205], ["Cu", "32f", 0.3286, 0.3286, 0.3286], ["Al", "4a", 0, 0, 0], ["Al", "24d", 0, 0.25, 0.25]], "relaxed_in": "r²SCAN", "starting_structure": "a guess, made by putting other elements into another crystal's structure, and relaxing or resizing it with learned potentials"}, "values": {"filled_shells": {"Sc 3d": {"electrons_per_atom": 1.9, "centre_eV": -1.79, "lower_mark_eV": -5.1, "upper_mark_eV": -0.2}, "Cu 3d": {"electrons_per_atom": 9.7, "centre_eV": -3.5, "lower_mark_eV": -4.6, "upper_mark_eV": -2.5}, "Al 3p": {"electrons_per_atom": 2.9, "centre_eV": -3.17, "lower_mark_eV": -6.3, "upper_mark_eV": -0.6}}, "states_at_the_fermi_level_per_eV_per_atom": 0.39, "mean_states_per_eV_per_atom_in_ranges_from_the_fermi_level": {"−1.5 to 0 eV": 0.49, "−0.3 to 0 eV": 0.48, "0 to 0.3 eV": 0.4, "0 to 1.5 eV": 0.46}, "shares_at_the_fermi_level_percent": {"Sc 3d": 42, "Al 3p": 28, "Cu 3d": 15, "the rest": 15}, "states_at_the_fermi_level_per_eV_per_atom_of_its_element": {"Sc 3d": 0.78, "Cu 3d": 0.1, "Al 3p": 0.45}}, "ground_state": {"method": "r²SCAN", "program": "our DFT code", "energy_above_hull_meV_per_atom": 0, "magnetic_order": "ferromagnetic", "kind_of_order_is_decided_in_this_method": false}, "notes_on_the_results": {"notes": ["Within 1.5 eV of the Fermi level the density of states, per eV and atom and averaged over about 0.1 eV, is highest (0.60) at +1.40 eV. Within 1.5 eV of the Fermi level it is lowest (0.35) at +0.45 eV.", "The remaining notes are on the crystal's structure and ground state.", "The magnetic order is undecided, since a rougher run with opposed spins, which are slight within the atomic spheres, ended near or below parallel spins and wasn't followed up. DFT often gives a metal weak moments that the real one lacks, so this one's may not be real."]}, "run_times": {"this_property": ["Our DFT code, r²SCAN single point with density of states, 3 runs (29 atoms, 10×10×10 k-mesh for the density of states, spin-polarised): from 1.8 min (5×5×5 k-mesh) to 3.7 min (8×8×8 k-mesh) on 16 vCPUs (Intel Xeon), summing to 8.5 min."]}}